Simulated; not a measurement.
{"series": "A film of wurtzite Al₀.₆₇Sc₀.₃₃N (0001), 8 cation planes thick, at the polar bulk's lattice, between two like electrodes, polarised upwards, with one N vacancy in the outermost layer at the top face", "what_changes": "both electrodes", "about": "These values are gathered from the members' own records, and the series may have further members that aren't given here. A pair of members is compared in the methods that have both. The methods disagree on it if two put it in opposite orders, each by more than any stated margin, and it's otherwise too close to tell if one is within that margin. Signs are counted likewise. A percentage is null where the mean size is within the margin. Agreement between methods doesn't show that they're right.", "quantities": [{"quantity": "the energy to make the defect, in eV, against half of N₂", "methods_and_checks": ["Each is a shorted, periodic stack at 0 K, relaxed in r²SCAN+rVV10 in VASP from one domain, with interfaces that the learned potential PET-MAD proposed. The other methods are single points on that structure. The electrodes are strained onto the film, by amounts and in cells that can differ between members. An alloy is one ordered arrangement. A stack with an electrode of pure Fe, Co or Ni has collinear spin, and any other has no spin, even if it's magnetic. A defect can trade electrons with the electrodes, and a charged one is then a sheet of charge, which can cost more than a dilute one would. These energies have no measured values to be checked against. Faces of nearly the same energy can have very different barriers, and the search can miss a lower one. Between HfO₂, Hf₀.₅Zr₀.₅O₂ and ZrO₂ on one electrode, beyond the usual shift between those films, 30% of the barriers differed by over 0.25 eV (14% of their mean), and the worst by 2.5 eV, which can reverse the change on switching. So such a difference may come from the face that was found, and not from the film or electrode."], "members": [{"member": "Al(111)", "note": "There is one in 55 Å², and the emptied site is 16.9 Å above the bottom cation plane. Its cell has 55 Å², with an electrode strained by up to 1%. It has doubts on a distorted electrode.", "r²SCAN+rVV10": 4.0, "PBEsol": 3.55, "LDA": 3.99, "RPBE": 3.02}, {"member": "Ir(111)", "note": "There is one in 55 Å², and the emptied site is 16.8 Å above the bottom cation plane. Its cell has 55 Å², with an electrode strained by up to 4%. It has doubts on a distorted electrode.", "r²SCAN+rVV10": 2.38, "PBEsol": 2.03, "LDA": 2.34, "RPBE": 1.62}, {"member": "Mo(110)", "note": "There is one in 83 Å², and the emptied site is 16.9 Å above the bottom cation plane. Its cell has 83 Å², with an electrode strained by up to 4%.", "r²SCAN+rVV10": 3.36, "PBEsol": 2.92, "LDA": 3.34, "RPBE": 2.39}, {"member": "Pt(111)", "note": "There is one in 55 Å², and the emptied site is 16.9 Å above the bottom cation plane. Its cell has 55 Å², with an electrode strained by up to 2%. It has doubts on a distorted electrode.", "r²SCAN+rVV10": 2.13, "PBEsol": 1.79, "LDA": 2.04, "RPBE": 1.52}, {"member": "Si-ended CoSi₂(111)", "note": "There is one in 83 Å², and the emptied site is 17.0 Å above the bottom cation plane. Its cell has 83 Å², with an electrode strained by up to 2%. It has doubts on a distorted electrode.", "r²SCAN+rVV10": 3.79, "PBEsol": 3.31, "LDA": 3.71, "RPBE": 2.85}, {"member": "Si-ended NiSi₂(111)", "note": "There is one in 83 Å², and the emptied site is 16.9 Å above the bottom cation plane. Its cell has 83 Å², with an electrode strained by up to 3%. It has doubts on a distorted electrode.", "r²SCAN+rVV10": 3.73, "PBEsol": 3.29, "LDA": 3.62, "RPBE": 3.06}, {"member": "Ta-ended TaN(111)", "note": "There is one in 55 Å², and the emptied site is 16.7 Å above the bottom cation plane. Its cell has 55 Å², with an electrode strained by up to 5%. It has doubts on a distorted electrode and a band edge that may pin a lower method.", "r²SCAN+rVV10": 3.69, "PBEsol": 3.19, "LDA": 3.61, "RPBE": 2.7}, {"member": "Ti-ended TiN(111)", "note": "There is one in 55 Å², and the emptied site is 16.9 Å above the bottom cation plane. Its cell has 55 Å², with an electrode strained by up to 6%.", "r²SCAN+rVV10": 3.37, "PBEsol": 2.92, "LDA": 3.33, "RPBE": 2.4}], "agreement": {"margin": 0.05, "all methods": {"on_each_member's_sign": {"agree": 8, "disagree": 0}, "on_each_pair's_order": {"agree": 24, "disagree": 1, "too_close_to_tell": 3}}, "PBEsol against r²SCAN+rVV10": {"on_each_member's_sign": {"agree": 8, "disagree": 0}, "on_each_pair's_order": {"agree": 25, "disagree": 0, "too_close_to_tell": 3}, "mean_difference": -0.431, "mean_absolute_difference_as_percent_of_the_mean_size": 13.0, "mean_absolute_difference_in_changes_between_members_as_percent_of_their_mean_size": 8.4}, "LDA against r²SCAN+rVV10": {"on_each_member's_sign": {"agree": 8, "disagree": 0}, "on_each_pair's_order": {"agree": 26, "disagree": 0, "too_close_to_tell": 2}, "mean_difference": -0.0587, "mean_absolute_difference_as_percent_of_the_mean_size": 1.8, "mean_absolute_difference_in_changes_between_members_as_percent_of_their_mean_size": 5.6}, "RPBE against r²SCAN+rVV10": {"on_each_member's_sign": {"agree": 8, "disagree": 0}, "on_each_pair's_order": {"agree": 24, "disagree": 1, "too_close_to_tell": 3}, "mean_difference": -0.861, "mean_absolute_difference_as_percent_of_the_mean_size": 26.0, "mean_absolute_difference_in_changes_between_members_as_percent_of_their_mean_size": 22.6}}}]}